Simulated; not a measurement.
{"reaction": "Ti(N(CH3)2)2Cl2 + SiF2 → Ti(N(CH3)2)2(SiClF2)Cl", "what": "Insertion in the gas: SiF2 inserts into the Ti–Cl bond.", "about": "One reaction of two uncharged molecules in the gas. The first is a precursor for atomic layer or chemical vapour deposition, a fragment of one or the product of its earlier exchanges, and the other a co-reactant, etchant, by-product or radical that it may meet. Such reactions run where doses overlap, and are only analogues of those on a surface. The reaction was listed by rule, so the same pair may react faster in another way, and its molecules may never have been made. Each is taken as a monomer, though some, such as BH3 and many of Al's, dimerise. Formulas show which atoms are joined, and no multiple bonds.", "method": {"program": "PySCF 2.15.1, in Gaussian basis sets with density fitting. Elements beyond Kr have scalar-relativistic core potentials, and lighter ones no relativity.", "search": "The learned potential OrbMol-v2 searched each molecule's shapes, conformers and spins. It sought the path from random guesses with the bonds half made, and by drawing the free molecules together, and followed each saddle down on both sides. Isomers of one complex are taken to interconvert freely.", "structures": "The lowest few forms of each molecule and the lowest path's saddles were relaxed in ωB97X-D3(BJ), in def2-TZVP with def2-SVP on C and H. So were that path's intermediates, and the reactants' complex and the deepest one where the potential binds them by over 34 kJ/mol, in one whole spin. That functional also gave the harmonic vibrations (by finite differences), the dipoles, the Mayer bond orders and the Hirshfeld charges, whose free atoms are spherical, spin-restricted Hartree–Fock ones.", "energies": "Single points on those structures in def2-TZVPD, with no counterpoise correction. ωB97M-V is the main method, and each molecule has the spin that is lowest in it. Open shells are unrestricted, and so is a singlet saddle, pair's complex or molecule with a partly filled d shell, where ωB97X-D3(BJ) finds that lower. Those states were tested for stability only in that functional, from which the others start. The d⁰ molecules of Cr, Ru and Os were tested too, unless a doubt says otherwise, but are taken as open shells only where all four functionals prefer that by 8 kJ/mol or more, since exact exchange favours it. Other singlet molecules are restricted and untested. r²SCAN has no exact exchange, and usually puts barriers too low. Spin–orbit coupling is left out, but for the levels of free O, OH and halogen atoms, which are from separate first-order PBE0 runs in our DFT code.", "thermal_terms": "Ideal gases at 1 bar, of rigid rotors with unscaled harmonic vibrations, each in one conformer. The entropy of modes under about 100 cm⁻¹ is damped by Grimme's formula. All the methods share these terms.", "rates": "Transition-state theory from the free reactants over each saddle, with Eckart's tunnelling. That is in series with their meeting, as hard spheres 5 Å across, and with the products' parting, by detailed balance with such a meeting (or for a single product, with its falling apart at kT/h). They're forward rates, in the limit of high pressure, with any complex in a steady state. An error of 10 kJ/mol changes one eightfold at 300 °C. The shared entropies' error can be tenfold too, and isn't in the spread."}, "known_errors": ["Against measurements on small molecules, ωB97M-V missed three of our five marks. Its reaction enthalpies are off by 7 kJ/mol on average (8%) in 27 cases with no transition metal, which passed, and by 20 (24%) in 14 with one, which missed. Its 16 rates of abstraction are off threefold on average, which passed. Its 12 other rates are off twentyfold, and their changes between like cases by 106%, which missed. The worst are its only two of transition metals: Ti(NMe2)4 with NH3 is ten million times too slow, for no known reason, and Fe(CO)4 with H2, which changes spin, 20,000 times too fast. Its 20 activation energies are off by 7 kJ/mol (42%), which missed. In that order CCSD(T), which lacks that Ti case, is off by 6%, 16%, elevenfold, eightfold and 21%. Four more cases have no calculated rate. Nearly all the rates are of silanes and germanes, and none is of Mo, W, Ru, Rh or Ir, nor of an exchange between centres, a silylation, an addition to an oxo or a transfer of O.", "In 47 random cases with a rate, most of them small, a separate search from other random starts gave one over ten times higher in 1 (2%), by 300,000 times, and over ten times lower in 2.", "DFT refines only the potential's lowest saddle for a stage, unless that fails. "], "molecules": {"Ti(N(CH3)2)2Cl2": {"spin": "singlet", "reacting_bonds": ["Ti–Cl 2.23 Å, order 1.03"], "dipole_D": 4.69, "symmetry_number": 1}, "SiF2": {"spin": "singlet", "dipole_D": 1.09, "symmetry_number": 2}, "Ti(N(CH3)2)2(SiClF2)Cl": {"spin": "singlet", "reacting_bonds": ["Ti–Si 2.50 Å, order 0.90", "Si–Cl 2.08 Å, order 1.08"], "dipole_D": 5.23, "symmetry_number": 1}}, "the_parted_bond_in_the_product": "Ti–Cl 3.69 Å, order 0.05", "reaction_enthalpy_at_298_K_kJ_mol": {"ωB97M-V": -68.2, "PW6B95-D3(BJ)": -76.2, "PBE0-D3(BJ)": -90.4, "r²SCAN-D4": -86.7, "range": "22.2 kJ/mol, 28% of their mean size", "signs": "agree"}, "of_which_zero_point_kJ_mol": 7.5, "reaction_entropy_at_298_K_J_mol_K": -177.2, "ωB97M-V_reaction_free_energy_at_1_bar_kJ_mol": {"100 °C": -1.2, "200 °C": 17.6, "300 °C": 36.4, "400 °C": 55.2}, "paths": [{"whole_spin": "singlet", "tries": 280, "path": "The lowest found. A lower one may exist.", "stages": [{"imaginary_mode_cm-1": "137i", "enthalpy_over_the_free_reactants_at_298_K_kJ_mol": {"ωB97M-V": -17.6, "PW6B95-D3(BJ)": -30.0, "PBE0-D3(BJ)": -34.3, "r²SCAN-D4": -35.5, "range": "17.9 kJ/mol, 61% of their mean size", "signs": "agree"}, "of_which_zero_point_kJ_mol": 3.8, "entropy_at_298_K_J_mol_K": -180.7, "parting": ["Ti–Cl 2.38 Å, order 0.72"], "forming": ["Ti–Si 2.80 Å, order 0.47", "Si–Cl 2.53 Å, order 0.43"], "charge_on_the_first_reactants_atoms_e": 0.09, "structure_Å": "Ti 0.00 0.00 0.00; C 0.19 0.26 2.75; H 1.03 -0.11 3.36; H -0.38 1.00 3.33; H -0.48 -0.59 2.55; N 0.67 0.84 1.50; C 1.57 1.96 1.67; H 2.48 1.65 2.21; H 1.08 2.76 2.26; H 1.86 2.37 0.70; C 2.23 0.80 -1.57; H 2.70 0.34 -0.68; H 2.65 1.81 -1.70; H 2.50 0.18 -2.45; N 0.79 0.85 -1.42; C 0.07 1.43 -2.54; H 0.38 2.47 -2.71; H 0.29 0.85 -3.46; H -1.01 1.40 -2.36; Cl 1.15 -2.07 0.31; Cl -2.21 0.33 0.19; F -0.78 -3.66 -1.63; Si -0.28 -2.15 -1.78; F 0.94 -2.31 -2.83"}], "lowest_complexes_found": [{"what": "the reactants' complex", "enthalpy_over_the_free_reactants_at_298_K_kJ_mol": {"ωB97M-V": -31.7, "PW6B95-D3(BJ)": -38.9, "PBE0-D3(BJ)": -34.3, "r²SCAN-D4": -38.2, "range": "7.2 kJ/mol, 20% of their mean size", "signs": "agree"}, "entropy_at_298_K_J_mol_K": -177.2, "parting": ["Ti–Cl 2.38 Å, order 0.69"], "forming": ["Ti–Si 3.38 Å, order 0.04", "Si–Cl 2.49 Å, order 0.46"], "other_bonds_between_the_two": ["Ti–F 2.38 Å, order 0.19"], "charge_on_the_first_reactants_atoms_e": 0.12}]}], "rates": {"°C": [100, 200, 300, 400], "log10_rate_constant_cm3_per_molecule_and_s": {"ωB97M-V": [-13.5, -13.9, -14.1, -14.2], "PW6B95-D3(BJ)": [-11.7, -12.5, -13.0, -13.3], "PBE0-D3(BJ)": [-11.1, -12.0, -12.6, -12.9], "r²SCAN-D4": [-11.0, -11.9, -12.5, -12.8], "range": [2.5, 2.0, 1.6, 1.4]}, "ωB97M-V_log10_chance_per_collision": [-4.0, -4.4, -4.7, -4.9], "ωB97M-V_limited_at_300_°C_by": "a saddle", "ωB97M-V_tunnelling_factor_at_the_highest_saddle": [1.0, 1.0, 1.0, 1.0]}, "doubts": ["A single product has to lose its energy in collisions, so at a reactor's low pressure the rate can be far lower, or the product may fall apart in another way.", "Some of these results are doubtful; see the notes after them."], "notes_on_the_results": {"doubts": ["DFT didn't confirm the potential's lowest saddle for a stage of the singlet path, so the one given is from its next, which was up to 39 kJ/mol higher.", "Its highest saddle lies below the free reactants in electronic energy, where transition-state theory overstates the rate. No barrier was sought on the way into the complex before it."]}, "run_times": ["search over shapes, conformers and spins, with the learned potential OrbMol-v2, 3 runs (3 to 24 atoms): 10 to 98 s each on 4 vCPUs (AMD EPYC).", "ωB97X-D3(BJ) relaxations and vibrations, and single points in four functionals, in PySCF (21 atoms): 2,539 s on 8 vCPUs (AMD EPYC).", "ωB97X-D3(BJ) relaxations and vibrations, and single points in four functionals, in PySCF (3 atoms): 40 s on 4 vCPUs (AMD EPYC).", "ωB97X-D3(BJ) relaxations and vibrations, and single points in four functionals, in PySCF (24 atoms): 4,293 s on 16 vCPUs (AMD EPYC).", "search for a reaction's path, with the learned potential OrbMol-v2, 2 runs (24 atoms): 941 to 1,184 s each on 16 vCPUs (AMD EPYC, Intel Xeon).", "ωB97X-D3(BJ) saddle search and vibrations, and single points in four functionals, in PySCF (24 atoms): 10,149 s on 16 vCPUs (Intel Xeon).", "ωB97X-D3(BJ) relaxation of a complex, its vibrations, and single points in four functionals, in PySCF (24 atoms): 4,707 s on 16 vCPUs (Intel Xeon)."]}